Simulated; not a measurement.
{"subject": "Diffusion of H along the Σ5 (210)[001] symmetric tilt boundary of Al (fcc)", "series": ["Solutes and the host's own atoms diffusing along the Σ5 (210)[001] symmetric tilt boundary of Al (fcc), in which the moving element changes", "Diffusion of H along grain boundaries of Al (fcc), in which the boundary changes", "Diffusion of H along the Σ5 (210)[001] symmetric tilt boundary of metals, in which the host changes"], "method": "Plane-wave PAW r²SCAN, at a cutoff of 510 eV, with no spin–orbit coupling, zero-point energy, tunnelling or entropy. The periodic cell has 160 sites and one defect, 8.9 Å from its images. Its size is fixed, as are the atoms at its second boundary, 14.8 Å away. The perfect crystal's cell has 108 sites, and meshes that are about as dense. A learned potential proposed the defect's forms and the hops between them, some of several atoms at once, within about 4.5 Å of the boundary. An optimiser of ours then relaxed on r²SCAN's forces the forms that might be lowest, and the forms and saddles of the lowest routes, aiming at 0.03 eV/Å, on 4 k-points and with a Gaussian smearing of 0.25 eV. Those runs had no spin. Hops in which atoms pass from site to site in a ring round the cell were left out. Each relaxed hop was traced from end to end, in steps that move no atom by more than about 0.7 Å, so a short one may have no points but its ends and its top. No frequencies were calculated. Each energy is a single point on 21 k-points, with a search for lower electronic states, extrapolated from a smearing of 0.15 eV. There the program solves a few k-points and interpolates to the rest, and the search's trials take a coarser mesh. The other methods are such single points on r²SCAN's deciding structures, on 21 k-points, scaled to their own volume of Al: PBEsol (480 eV, lengths × 1.0048) and RPBE (480 eV, lengths × 1.0177). Lengths, charges and moments are r²SCAN's. A route is a chain of hops that carries H on without end, at least partly along the named direction, and its migration barrier is its highest point over that defect's lowest form. Each activation energy counts from the lowest state in its own cell, so where the boundary binds the mover it can have a higher one than the crystal and still carry more. An activation energy adds the cost of forming that defect from the lowest state of H in the same cell, with the host's atoms taken from or given to the perfect crystal. H was made to travel only as an interstitial.", "known_errors": "In random cases without a gap, a second search, twice as hard and on another potential, changed the easiest direction's value by 0.03 eV on average (2% of the mean value), and by over 0.1 eV in 4 of 32, and the other direction's by 0.02 eV on average (1% of the mean value), and by over 0.1 eV in 3 of 32. In tests, mostly of metals' grain boundaries, a new search in a cell of about twice the area changed the easiest direction's value by 0.15 eV on average (8% of the mean value), and by over 0.1 eV in 7 of 12, and the other direction's by 0.13 eV on average (6% of the mean value), and by over 0.1 eV in 3 of 11. One ordered boundary or interface at 0 K isn't a real one, which is more disordered and has many routes.", "lab_check": "This sort missed its lab check, of activation energies in metals. Differences between guests in one metal were off by 0.41 eV, or 148% of their measured size. Differences between metals' self-diffusion were off by 0.50 eV, or 54% of their measured size. Most guests' measurements are of the triple product, which includes segregation, and were compared with the route's top over the guest in the perfect crystal. The median of three of our higher-energy boundaries stood for a polycrystal. Each was taken in its easiest direction, though a real polycrystal needs the harder ones too.", "clean_boundary": {"method": "r²SCAN", "crystal": "fcc", "sigma": 5, "disorientation_deg": 36.87, "energy_J_m2": 0.65, "excess_volume_A": 0.49, "work_of_separation_J_m2": 1.67, "roomiest_hole_radius_A": 2.34, "roomiest_hole_radius_in_the_bulk_A": 2.0, "repeat_in_coincidence_cells": 1, "found_by": "A search of 1,592 trials on interatomic potentials, ranked by the learned PET-MAD, varied the grains' slide, the boundary's number of atoms and its repeat, at the crystal's composition. r²SCAN relaxed the lowest candidates, and this is the lowest of those that ended soundly, or the simplest that ties with it."}, "in_the_perfect_crystal": [{"defect": "H on a site", "searched": {"PET-MAD": {"starts": 5, "forms": 1}, "r²SCAN": {"forms": 1}}, "forms": [{"form": "A", "H": {"neighbours_A": {"Al": [1.84, 1.84, 1.84]}, "next_atom_beyond_those_A": 3.19, "Voronoi_volume_A3": 13.8, "from_the_nearest_Al_site_A": 1.54}, "over_the_lowest_form_eV": {"r²SCAN": 0.0}}], "lowest_form_over_the_lowest_state_of_H_here_eV": {"r²SCAN": 0.32, "PBEsol": 0.42, "RPBE": 0.3}}, {"defect": "H as an interstitial", "searched": {"PET-MAD": {"starts": 23, "forms": 2, "paths": 7}, "r²SCAN": {"forms": 2, "paths": 2, "further_tops_looked_at": 1}}, "forms": [{"form": "A", "H": {"neighbours_A": {"Al": [1.84, 1.85, 1.85, 1.85]}, "next_atom_beyond_those_A": 3.3, "Voronoi_volume_A3": 9.8}, "over_the_lowest_form_eV": {"r²SCAN": 0.0}}], "lowest_form_over_the_lowest_state_of_H_here_eV": {"r²SCAN": 0.0, "PBEsol": 0.0, "RPBE": 0.0}, "main_hops": [{"hop": 1, "between_forms": ["A", "A"], "atoms_that_move_A": [["H", 1.99]], "H_at_the_top": {"neighbours_A": {"Al": [1.78, 1.78, 1.78]}, "next_atom_beyond_those_A": 2.59, "Voronoi_volume_A3": 9.3}, "top_over_its_two_ends_eV": {"r²SCAN": [0.21, 0.21]}, "top_over_the_lowest_form_eV": {"r²SCAN": 0.21}}], "lowest_route_in_any_direction": {"hops_in_a_repeat": 2, "repeat_A": 2.83, "highest_hop": 1, "migration_barrier_eV": {"r²SCAN": 0.21, "PBEsol": 0.17, "RPBE": 0.18}}}], "at_the_boundary": [{"defect": "H on a site", "searched": {"PET-MAD": {"starts": 21, "forms": 8}, "r²SCAN": {"forms": 3}}, "forms": [{"form": "A", "H": {"height_A": 0.36, "neighbours_A": {"Al": [1.73, 1.8]}, "next_atom_beyond_those_A": 2.72, "Voronoi_volume_A3": 15.0, "from_the_nearest_Al_site_A": 1.42}, "over_the_lowest_form_eV": {"r²SCAN": 0.0}}], "lowest_form_over_the_lowest_state_of_H_here_eV": {"r²SCAN": 0.23, "PBEsol": 0.32, "RPBE": 0.23}}, {"defect": "H as an interstitial", "searched": {"PET-MAD": {"starts": 61, "forms": 10, "paths": 110}, "r²SCAN": {"forms": 4, "paths": 4, "further_tops_looked_at": 13}}, "forms": [{"form": "A", "H": {"height_A": 0.6, "neighbours_A": {"Al": [1.77, 1.86, 1.96]}, "next_atom_beyond_those_A": 2.69, "Voronoi_volume_A3": 12.3}, "over_the_lowest_form_eV": {"r²SCAN": 0.0}}, {"form": "B", "H": {"height_A": 0.03, "neighbours_A": {"Al": [1.86, 1.96, 2.01]}, "next_atom_beyond_those_A": 2.61, "Voronoi_volume_A3": 11.9}, "over_the_lowest_form_eV": {"r²SCAN": 0.01}}, {"form": "C", "H": {"height_A": 0.01, "neighbours_A": {"Al": [1.82, 1.83, 1.84]}, "next_atom_beyond_those_A": 3.05, "Voronoi_volume_A3": 12.3}, "over_the_lowest_form_eV": {"r²SCAN": 0.02}}], "lowest_form_over_the_lowest_state_of_H_here_eV": {"r²SCAN": 0.0, "PBEsol": 0.0, "RPBE": 0.0}, "main_hops": [{"hop": 1, "between_forms": ["B", "A"], "atoms_that_move_A": [["H", 0.86]], "H_at_the_top": {"height_A": 0.29, "neighbours_A": {"Al": [1.81, 1.83]}, "next_atom_beyond_those_A": 2.35, "Voronoi_volume_A3": 12.2}, "top_over_its_two_ends_eV": {"r²SCAN": [0.01, 0.02]}, "top_over_the_lowest_form_eV": {"r²SCAN": 0.02}}, {"hop": 2, "between_forms": ["A", "C"], "atoms_that_move_A": [["H", 2.56]], "H_at_the_top": {"height_A": 0.8, "neighbours_A": {"Al": [1.98, 2.0, 2.09, 2.15, 2.36]}, "next_atom_beyond_those_A": 2.88, "Voronoi_volume_A3": 11.3}, "top_over_its_two_ends_eV": {"r²SCAN": [0.19, 0.17]}, "top_over_the_lowest_form_eV": {"r²SCAN": 0.19}}, {"hop": 3, "between_forms": ["B", "C"], "atoms_that_move_A": [["H", 2.41]], "H_at_the_top": {"height_A": 0.53, "neighbours_A": {"Al": [1.75, 1.86, 2.16, 2.34]}, "next_atom_beyond_those_A": 2.72, "Voronoi_volume_A3": 12.0}, "top_over_its_two_ends_eV": {"r²SCAN": [0.25, 0.24]}, "top_over_the_lowest_form_eV": {"r²SCAN": 0.26}}], "lowest_route_along_[001]": {"hops_in_a_repeat": 3, "repeat_A": {"[001]": 2.0, "[1-20]": 4.47}, "highest_hop": 3, "migration_barrier_eV": {"r²SCAN": 0.26, "PBEsol": 0.26, "RPBE": 0.23}}, "lowest_route_along_[1-20]": {"hops_in_a_repeat": 3, "repeat_A": {"[001]": 2.0, "[1-20]": 4.47}, "highest_hop": 3, "migration_barrier_eV": {"r²SCAN": 0.26, "PBEsol": 0.26, "RPBE": 0.23}}}], "result": {"in the perfect crystal": {"carried_in_r²SCAN_by": "H as an interstitial", "activation_energy_eV": {"r²SCAN": 0.21, "PBEsol": 0.17, "RPBE": 0.18}}, "along [001]": {"carried_in_r²SCAN_by": "H as an interstitial", "activation_energy_eV": {"r²SCAN": 0.26, "PBEsol": 0.26, "RPBE": 0.23}}, "along [1-20]": {"carried_in_r²SCAN_by": "H as an interstitial", "activation_energy_eV": {"r²SCAN": 0.26, "PBEsol": 0.26, "RPBE": 0.23}}, "segregation_energy_eV_negative_if_bound": {"r²SCAN": -0.35, "PBEsol": -0.3, "RPBE": -0.28}, "easiest_top_over_the_lowest_state_in_the_perfect_crystal_eV": {"r²SCAN": -0.08, "PBEsol": -0.04, "RPBE": -0.05}, "easiest_direction_less_the_perfect_crystal_eV": {"r²SCAN": 0.05, "PBEsol": 0.09, "RPBE": 0.05}, "agreement": "In PBEsol the activation energy is higher along the boundary. In r²SCAN and RPBE the difference is within 0.05 eV of zero. They span 0.04 eV, or 44% of the largest.", "with_the_segregation_energy_counted": {"about": "That difference plus the segregation energy is the change in the activation energy of the flux of H, while it's dilute and in equilibrium with the perfect crystal. A strongly bound one soon fills its sites, and then gains less.", "easiest_direction_less_the_perfect_crystal_eV": {"r²SCAN": -0.29, "PBEsol": -0.21, "RPBE": -0.22}, "agreement": "The methods agree on the sign. In r²SCAN, PBEsol and RPBE that flux has a lower activation energy along the boundary. They span 0.08 eV, or 28% of the largest."}, "log10_rates": {"about": "The common logarithm of (kT/h) exp(−E/kT), per second, with that activation energy as E. The prefactor is assumed, and entropies and correlation are left out, so it may be off by a few powers of ten.", "at_100_C": {"easiest direction": {"r²SCAN": 9.4, "PBEsol": 9.4, "RPBE": 9.8, "spread": 0.4}, "perfect crystal": {"r²SCAN": 10.1, "PBEsol": 10.6, "RPBE": 10.5, "spread": 0.5}}, "at_400_C": {"easiest direction": {"r²SCAN": 11.2, "PBEsol": 11.2, "RPBE": 11.4, "spread": 0.2}, "perfect crystal": {"r²SCAN": 11.6, "PBEsol": 11.9, "RPBE": 11.8, "spread": 0.3}}}}, "structures": {"of": "H as an interstitial, at the boundary, relaxed in r²SCAN", "cell_A": [[9.9866, 4.4662, 0.0], [0.0, 8.9323, 0.0], [0.0, 0.0, 29.5646]], "boundary_at_z_A": 14.78, "symbols": "Al Al Al Al Al Al Al Al Al Al Al Al Al Al Al Al Al Al Al Al Al Al Al Al Al Al Al Al Al Al Al Al Al Al Al Al Al Al Al Al Al Al Al Al Al Al Al Al Al Al Al Al Al Al Al Al Al Al Al Al Al Al Al Al Al Al Al Al Al Al Al Al Al Al Al Al Al Al Al Al Al Al Al Al Al Al Al Al Al Al Al Al Al Al Al Al Al Al Al Al Al Al Al Al Al Al Al Al Al Al Al Al Al Al Al Al Al Al Al Al Al Al Al Al Al Al Al Al Al Al Al Al Al Al Al Al Al Al Al Al Al Al Al Al Al Al Al Al Al Al Al Al Al Al Al Al Al Al Al Al H", "lowest_form_A": [[2.0, 0.94, 0.0], [2.0, 3.58, 1.27], [0.0, 1.78, 1.97], [0.0, 1.78, 27.6], [2.0, 3.58, 28.3], [4.0, 5.4, 0.0], [4.0, 8.05, 1.27], [2.0, 6.25, 1.97], [2.0, 6.25, 27.6], [4.0, 8.05, 28.3], [7.99, 5.4, 0.0], [7.99, 8.05, 1.27], [5.99, 6.25, 1.97], [5.99, 6.25, 27.6], [7.99, 8.05, 28.3], [5.99, 9.87, 0.0], [5.99, 12.52, 1.27], [4.0, 10.72, 1.97], [4.0, 10.72, 27.6], [5.99, 12.52, 28.3], [9.99, 9.87, 0.0], [9.99, 12.52, 1.27], [7.99, 10.72, 1.97], [7.99, 10.72, 27.6], [9.99, 12.52, 28.3], [2.0, 0.02, 2.9], [1.99, 2.67, 3.84], [-0.01, 0.89, 4.7], [-0.01, 3.57, 5.6], [1.99, 1.77, 6.49], [-0.01, -0.02, 7.39], [-0.01, 2.66, 8.28], [1.99, 0.86, 9.18], [1.99, 3.54, 10.07], [-0.01, 1.77, 10.93], [-0.02, 4.41, 11.87], [1.98, 2.64, 12.81], [-0.03, 0.87, 13.5], [-0.0, 3.51, 14.78], [-0.01, 0.9, 16.06], [2.0, 2.68, 16.77], [0.01, 4.44, 17.7], [0.02, 1.8, 18.64], [2.01, 3.57, 19.5], [2.01, 0.89, 20.39], [0.02, 2.68, 21.29], [0.01, -0.0, 22.18], [2.0, 1.78, 23.08], [0.01, 3.58, 23.97], [0.01, 0.9, 24.87], [2.0, 2.67, 25.72], [2.0, 0.02, 26.66], [3.99, 4.49, 2.9], [3.99, 7.13, 3.84], [1.99, 5.36, 4.7], [1.99, 8.04, 5.6], [3.98, 6.24, 6.49], [1.99, 4.45, 7.39], [1.98, 7.13, 8.28], [3.98, 5.33, 9.18], [3.98, 8.01, 10.07], [1.98, 6.23, 10.93], [1.98, 8.88, 11.87], [3.98, 7.11, 12.78], [1.96, 5.29, 13.49], [1.94, 8.08, 14.75], [2.01, 5.33, 16.04], [4.06, 7.17, 16.85], [2.02, 8.92, 17.69], [2.02, 6.27, 18.62], [4.02, 8.05, 19.53], [4.01, 5.36, 20.39], [2.01, 7.15, 21.28], [2.01, 4.47, 22.18], [4.0, 6.25, 23.08], [2.0, 8.05, 23.97], [2.0, 5.37, 24.87], [4.0, 7.13, 25.72], [4.0, 4.49, 26.66], [7.99, 4.49, 2.9], [7.98, 7.13, 3.84], [5.98, 5.36, 4.7], [5.98, 8.04, 5.6], [7.98, 6.24, 6.49], [5.98, 4.45, 7.39], [5.98, 7.13, 8.28], [7.98, 5.33, 9.18], [7.98, 8.01, 10.08], [5.98, 6.23, 10.93], [5.98, 8.88, 11.88], [7.97, 7.12, 12.81], [5.97, 5.33, 13.52], [6.02, 7.99, 14.79], [6.01, 5.35, 16.07], [8.0, 7.15, 16.77], [6.02, 8.93, 17.72], [6.02, 6.27, 18.65], [8.01, 8.04, 19.5], [8.01, 5.35, 20.39], [6.01, 7.15, 21.29], [6.0, 4.47, 22.18], [8.0, 6.25, 23.08], [6.0, 8.05, 23.97], [5.99, 5.36, 24.87], [7.99, 7.13, 25.72], [7.99, 4.49, 26.66], [5.99, 8.95, 2.9], [5.98, 11.6, 3.84], [3.99, 9.83, 4.7], [3.99, 12.5, 5.6], [5.98, 10.7, 6.49], [3.98, 8.92, 7.39], [3.98, 11.59, 8.29], [5.98, 9.79, 9.18], [5.98, 12.47, 10.08], [3.98, 10.7, 10.94], [3.98, 13.34, 11.88], [5.97, 11.58, 12.83], [3.98, 9.76, 13.52], [3.99, 12.44, 14.78], [4.01, 9.82, 16.07], [6.01, 11.62, 16.76], [4.01, 13.38, 17.7], [4.01, 10.74, 18.64], [6.01, 12.5, 19.49], [6.02, 9.83, 20.4], [4.01, 11.62, 21.29], [4.01, 8.94, 22.19], [6.0, 10.72, 23.08], [4.0, 12.51, 23.97], [4.0, 9.83, 24.87], [6.0, 11.6, 25.72], [5.99, 8.95, 26.66], [9.98, 8.95, 2.9], [9.98, 11.6, 3.84], [7.98, 9.83, 4.7], [7.98, 12.5, 5.6], [9.98, 10.7, 6.49], [7.98, 8.92, 7.39], [7.98, 11.59, 8.28], [9.98, 9.79, 9.18], [9.97, 12.47, 10.08], [7.98, 10.7, 10.94], [7.97, 13.35, 11.88], [9.98, 11.59, 12.82], [7.98, 9.79, 13.51], [7.99, 12.45, 14.78], [8.0, 9.82, 16.06], [10.02, 11.61, 16.74], [8.01, 13.38, 17.7], [8.01, 10.74, 18.63], [10.01, 12.5, 19.48], [10.01, 9.82, 20.39], [8.01, 11.62, 21.28], [8.0, 8.94, 22.18], [9.99, 10.72, 23.08], [7.99, 12.51, 23.97], [7.99, 9.83, 24.87], [9.99, 11.6, 25.72], [9.99, 8.95, 26.66], [3.13, 6.8, 15.38]], "top_of_the_easiest_route_A": [[2.0, 0.94, 0.0], [2.0, 3.58, 1.27], [0.0, 1.78, 1.97], [0.0, 1.78, 27.6], [2.0, 3.58, 28.3], [4.0, 5.4, 0.0], [4.0, 8.05, 1.27], [2.0, 6.25, 1.97], [2.0, 6.25, 27.6], [4.0, 8.05, 28.3], [7.99, 5.4, 0.0], [7.99, 8.05, 1.27], [5.99, 6.25, 1.97], [5.99, 6.25, 27.6], [7.99, 8.05, 28.3], [5.99, 9.87, 0.0], [5.99, 12.52, 1.27], [4.0, 10.72, 1.97], [4.0, 10.72, 27.6], [5.99, 12.52, 28.3], [9.99, 9.87, 0.0], [9.99, 12.52, 1.27], [7.99, 10.72, 1.97], [7.99, 10.72, 27.6], [9.99, 12.52, 28.3], [2.0, 0.02, 2.9], [1.99, 2.66, 3.84], [-0.01, 0.88, 4.7], [-0.01, 3.56, 5.59], [1.99, 1.76, 6.49], [-0.01, -0.03, 7.39], [-0.01, 2.65, 8.28], [1.98, 0.84, 9.18], [1.98, 3.52, 10.08], [-0.01, 1.74, 10.92], [-0.01, 4.38, 11.89], [1.97, 2.62, 12.81], [-0.03, 0.8, 13.49], [-0.31, 3.33, 14.66], [0.01, 0.87, 16.05], [2.01, 2.72, 16.76], [0.02, 4.49, 17.75], [0.02, 1.81, 18.63], [2.02, 3.58, 19.51], [2.01, 0.9, 20.39], [0.02, 2.69, 21.29], [0.01, 0.01, 22.18], [2.0, 1.79, 23.08], [0.0, 3.58, 23.98], [0.0, 0.9, 24.87], [2.0, 2.67, 25.72], [2.0, 0.02, 26.66], [3.99, 4.48, 2.9], [3.99, 7.13, 3.84], [1.99, 5.35, 4.7], [1.99, 8.03, 5.6], [3.98, 6.23, 6.49], [1.98, 4.43, 7.38], [1.98, 7.11, 8.28], [3.98, 5.31, 9.17], [3.98, 7.99, 10.07], [1.99, 6.21, 10.94], [1.98, 8.85, 11.88], [3.99, 7.1, 12.8], [2.01, 5.29, 13.52], [2.01, 7.98, 14.78], [2.1, 5.46, 16.09], [4.06, 7.19, 16.79], [2.02, 8.93, 17.7], [2.03, 6.29, 18.66], [4.02, 8.06, 19.51], [4.02, 5.36, 20.4], [2.01, 7.16, 21.3], [2.01, 4.47, 22.19], [4.0, 6.26, 23.08], [2.0, 8.05, 23.98], [2.0, 5.37, 24.87], [4.0, 7.14, 25.73], [4.0, 4.49, 26.66], [7.99, 4.48, 2.9], [7.98, 7.13, 3.84], [5.98, 5.35, 4.69], [5.98, 8.03, 5.59], [7.98, 6.23, 6.49], [5.98, 4.43, 7.38], [5.98, 7.11, 8.28], [7.98, 5.31, 9.17], [7.98, 7.99, 10.06], [5.96, 6.2, 10.91], [5.96, 8.87, 11.85], [7.92, 7.06, 12.71], [5.97, 5.29, 13.51], [6.02, 7.96, 14.77], [6.01, 5.35, 16.06], [8.01, 7.15, 16.8], [6.02, 8.94, 17.7], [6.01, 6.27, 18.65], [8.01, 8.04, 19.51], [8.01, 5.36, 20.39], [6.01, 7.16, 21.29], [6.0, 4.47, 22.19], [8.0, 6.26, 23.08], [6.0, 8.05, 23.98], [6.0, 5.37, 24.87], [8.0, 7.14, 25.73], [7.99, 4.49, 26.66], [5.99, 8.95, 2.9], [5.98, 11.59, 3.84], [3.98, 9.82, 4.7], [3.98, 12.49, 5.59], [5.98, 10.69, 6.49], [3.98, 8.9, 7.38], [3.98, 11.58, 8.28], [5.98, 9.78, 9.17], [5.98, 12.45, 10.07], [3.98, 10.68, 10.93], [3.98, 13.33, 11.85], [5.96, 11.56, 12.81], [3.98, 9.76, 13.51], [4.02, 12.44, 14.78], [4.0, 9.85, 16.06], [6.01, 11.62, 16.76], [4.02, 13.39, 17.72], [4.01, 10.75, 18.64], [6.01, 12.51, 19.5], [6.01, 9.83, 20.4], [4.01, 11.62, 21.29], [4.01, 8.94, 22.19], [6.0, 10.72, 23.08], [4.0, 12.52, 23.98], [4.0, 9.84, 24.87], [6.0, 11.6, 25.73], [5.99, 8.95, 26.66], [9.98, 8.95, 2.9], [9.98, 11.59, 3.84], [7.98, 9.82, 4.69], [7.98, 12.49, 5.59], [9.98, 10.69, 6.49], [7.98, 8.9, 7.38], [7.98, 11.58, 8.28], [9.98, 9.77, 9.18], [9.98, 12.45, 10.08], [7.98, 10.67, 10.93], [7.96, 13.3, 11.86], [9.98, 11.53, 12.83], [7.94, 9.76, 13.5], [7.99, 12.42, 14.78], [8.01, 9.81, 16.06], [10.01, 11.61, 16.76], [8.01, 13.39, 17.7], [8.0, 10.75, 18.64], [10.01, 12.51, 19.5], [10.01, 9.84, 20.4], [8.01, 11.62, 21.29], [8.0, 8.94, 22.18], [9.99, 10.72, 23.08], [8.0, 12.52, 23.98], [7.99, 9.83, 24.87], [9.99, 11.6, 25.73], [9.99, 8.95, 26.66], [1.14, 4.07, 15.31]]}, "run_times": ["search for forms and paths on the learned potential PET-MAD, 12 runs (108 to 161 atoms): 2 to 356 s each on 8 vCPUs (AMD EPYC, Intel Xeon).", "search for forms and paths on the learned potential PET-MAD (161 atoms): 1,345 s on 16 vCPUs (Intel Xeon).", "force constants on the learned potential PET-MAD, from which DFT's optimiser starts, 6 runs (160 to 161 atoms): 68 to 207 s each on 8 vCPUs (AMD EPYC, Intel Xeon).", "r²SCAN relaxations of forms, paths and saddles in the DFT code, 8 runs (160 to 161 atoms): 14 to 61 s each on one H100.", "r²SCAN single point, with a search for lower electronic states, in the DFT code, 7 runs (160 to 161 atoms): 23 to 30 s each on one H100.", "PBEsol stresses of the perfect crystal, for its lattice, in the DFT code (1 atoms): 4 s on 16 vCPUs (AMD EPYC).", "PBEsol single point, with a search for lower electronic states, in the DFT code, 5 runs (160 to 161 atoms): 17 to 25 s each on one H100.", "RPBE stresses of the perfect crystal, for its lattice, in the DFT code (1 atoms): 4 s on 16 vCPUs (AMD EPYC).", "RPBE single point, with a search for lower electronic states, in the DFT code, 5 runs (160 to 161 atoms): 18 to 28 s each on one H100.", "r²SCAN single point, with a search for lower electronic states, in the DFT code (160 atoms): 22 s on one H200.", "r²SCAN relaxations of forms, paths and saddles in the DFT code, 4 runs (108 to 109 atoms): 53 to 282 s each on 8 vCPUs (AMD EPYC).", "r²SCAN single point, with a search for lower electronic states, in the DFT code (108 atoms): 115 s on 16 vCPUs (AMD EPYC).", "PBEsol single point, with a search for lower electronic states, in the DFT code (108 atoms): 13 s on one H200.", "RPBE single point, with a search for lower electronic states, in the DFT code (108 atoms): 16 s on one H200.", "r²SCAN single point, with a search for lower electronic states, in the DFT code, 3 runs (108 to 109 atoms): 123 to 138 s each on 8 vCPUs (AMD EPYC).", "PBEsol single point, with a search for lower electronic states, in the DFT code, 3 runs (108 to 109 atoms): 55 to 62 s each on 8 vCPUs (AMD EPYC).", "RPBE single point, with a search for lower electronic states, in the DFT code, 3 runs (108 to 109 atoms): 65 to 79 s each on 8 vCPUs (AMD EPYC)."]}